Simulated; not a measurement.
{"property": "nucleation of a metal on a surface: a small cluster, flat against heaped", "metal": "Co", "atoms": 5, "substrate": "graphene", "series": ["Co clusters on graphene, by the number of atoms", "Clusters of 5 atoms on graphene, by the metal", "Clusters of 5 Co atoms, by the substrate"], "slab": "It's one free-standing layer. Its cell has 50 atoms.", "method": "Plane-wave PAW DFT, with a dipole correction, a 4×4 k-mesh and 0.05 eV of Gaussian smearing, from which the energies are extrapolated to none. r²SCAN+rVV10 (cutoff 510 eV) chose the structures. PBEsol (420 eV) and rev-vdW-DF2 (420 eV) relaxed those again wherever they give a value, with no wider search. Each of these has its own lattice constant. In the DFT code each final energy had a search for lower electronic states with collinear spins, which doesn't try every magnetic order. There is no spin–orbit, zero-point or thermal term, and no vibrations were calculated. The free atom is in each method's lowest state, which needn't be the real atom's.", "search": "The learned potentials PET-MAD-S v1.6.0 and PET-OMat-S v1.0.0 (with D3) and a third one relaxed 470 random, grown and altered starts, and any that split or came within 4.3 Å of its periodic image was dropped. r²SCAN+rVV10 at 450 eV on a 2×2 k-mesh shifted off Γ began to relax 20 of their low structures, and went on with 8, of which 3 had the full settings. A potential also chose some of the relaxations' steps, but every structure here ends on DFT's own forces (at most 0.06 eV/Å, or 0.08 in the other relaxed methods).", "definitions": "A cluster is heaped if an atom sits on top of others, or stands over 1.2 Å above one and clearly further from the slab, so an upright one counts. Any other is called flat, and can be tilted, puckered or even three-dimensional. Either may be a saddle. One under which a bond of the slab has parted counts apart, as reacted. Reactions, alloying and defects weren't searched for. But for their difference, the energies are of the lower of flat and heaped, and a positive binding is a gain.", "known_errors": "This method missed our own marks against measurements. In r²SCAN+rVV10, dimers' binding on metals had a median error of 47% (0.09 eV; always guessing the measured median gives 34%), too strong in 6 of 14, with the right sign in 10 of 11 changes over 0.1 eV. Lone atoms' binding, nearly all on metals, had a median error of 26% (0.53 eV; always guessing the measured median gives 15%), too strong in 21 of 26, with the right sign in 48 of 62 changes over 0.1 eV. Whether the flat cluster of six is the lower gave the observed wetting in 50 of 59 pairs, and wrongly said 'wets' in 9 and 'does not wet' in 0, while guessing that metals alone are wetted gets 50. No nitride, silica or passivated face was among these. A search of twice the effort from another seed, on 25 random pairs of this sort, ended over 0.1 eV lower for 8 of 129 structures and as much higher for 1 (by at most 1.2 eV, or 11% of that one's binding against free atoms). It found 6 forms that the first hadn't, and missed 3. With a denser mesh (and a metal one layer thicker) or a wider sheet, the binding per atom of 12 clusters of four against free atoms moved by at most 0.09 eV (2%). Heaped less flat moved by at most 0.11 eV (10% of its mean size), but for one case whose new search missed the lowest heap, by 2.0 eV.", "energies_eV": {"heaped less flat, for the whole cluster (positive if flat is lower)": {"r²SCAN+rVV10": -1.43, "PBEsol": -0.85, "rev-vdW-DF2": -1.18}, "binding per atom, against lone adatoms": {"r²SCAN+rVV10": 1.61, "PBEsol": 1.41, "rev-vdW-DF2": 1.55}, "binding of the last atom, against a lone adatom": {"r²SCAN+rVV10": 2.34, "PBEsol": 1.55, "rev-vdW-DF2": 1.87}, "energy per atom over the bulk metal": {"r²SCAN+rVV10": 2.47, "PBEsol": 2.64, "rev-vdW-DF2": 2.46}, "binding per atom, against free atoms": {"r²SCAN+rVV10": 2.42, "PBEsol": 3.18, "rev-vdW-DF2": 2.71}, "binding against two clusters, of 3 and 2 atoms": {"r²SCAN+rVV10": 2.45, "PBEsol": 2.34, "rev-vdW-DF2": 2.26}}, "agreement_on_the_sign": {"heaped less flat, for the whole cluster (positive if flat is lower)": "all 3 methods agree", "binding per atom, against lone adatoms": "all 3 methods agree"}, "structures_in_r²SCAN+rVV10": {"surface_cell_ang": [[12.27, 0.0], [6.14, 10.63]], "flat": {"shape": "planar", "raised_atoms": 0, "distances_between_neighbours_ang": [2.33, 2.34, 2.36, 2.37, 2.38, 2.38, 2.4], "each_atom's_nearest_in_the_slab_ang": ["C 2.05", "C 2.03", "C 2.07, C 2.31", "C 2.09, C 2.31", "C 2.02"], "heights_over_the_clean_slab's_highest_atom_but_H_ang": [2.09, 2.14, 2.02, 2.07, 2.0], "largest_move_of_a_slab_atom_but_H_ang": 0.14, "bader_charge_e": 1.29, "atoms'_Hirshfeld_moments_muB": [2.2, 1.9, 1.9, 2.2, 1.9], "moment_of_the_cell_muB": 9.7, "work_function_eV": 3.92, "binding_within_the_cluster_lifted_off_and_frozen_eV": 9.71, "binding_of_that_frozen_cluster_to_the_slab_eV": 0.97, "distance_to_its_periodic_image_ang": 7.6, "atoms_from_its_middle_ang": ["Co 2.25 1.08 0.02", "Co -0.10 0.82 0.08", "Co -1.04 -1.38 -0.04", "Co -2.42 0.55 0.01", "Co 1.31 -1.06 -0.07"], "nearest_slab_atoms_ang": ["C 1.14 -1.11 -2.08", "C -0.10 1.04 -1.94", "C 2.37 1.04 -2.02", "C -1.34 -1.10 -2.07", "C -2.57 1.04 -2.02", "C -1.34 -2.52 -2.03", "C -2.58 -0.39 -2.10", "C 2.38 -0.39 -2.06", "C 1.14 1.76 -1.94", "C -0.10 -0.39 -2.03", "C 1.14 -2.53 -2.06", "C -1.34 1.76 -1.93", "C 3.60 1.75 -2.05", "C -3.80 1.75 -2.06", "C -0.10 -3.23 -2.01", "C -3.80 -1.10 -2.16", "C 3.60 -1.10 -2.14", "C 1.13 3.18 -2.01", "C -2.57 -3.23 -2.07", "C 2.37 -3.23 -2.10", "C 3.59 3.17 -2.03", "C 4.82 1.03 -2.10", "C -1.33 3.17 -1.99", "C -5.02 1.04 -2.11"]}, "heaped": {"shape": "three-dimensional", "raised_atoms": 3, "distances_between_neighbours_ang": [2.29, 2.3, 2.33, 2.34, 2.36, 2.36, 2.37, 2.46, 2.48], "each_atom's_nearest_in_the_slab_ang": ["C 3.64", "C 2.05", "C 2.17, C 2.21, C 2.22, C 2.25, C 2.27, C 2.27", "C 3.75", "C 3.62"], "heights_over_the_clean_slab's_highest_atom_but_H_ang": [3.52, 2.02, 1.65, 3.7, 3.49], "largest_move_of_a_slab_atom_but_H_ang": 0.1, "bader_charge_e": 0.58, "atoms'_Hirshfeld_moments_muB": [2.5, 2.0, 1.6, 2.4, 2.5], "moment_of_the_cell_muB": 11.0, "work_function_eV": 4.02, "binding_within_the_cluster_lifted_off_and_frozen_eV": 10.49, "binding_of_that_frozen_cluster_to_the_slab_eV": 1.62, "distance_to_its_periodic_image_ang": 9.4, "atoms_from_its_middle_ang": ["Co -1.14 0.25 0.65", "Co -0.10 1.75 -0.86", "Co -0.06 -0.70 -1.23", "Co 0.15 -1.70 0.83", "Co 1.15 0.40 0.62"], "nearest_slab_atoms_ang": ["C -0.04 2.01 -2.89", "C -0.04 0.58 -2.97", "C -1.28 -0.13 -2.97", "C 1.20 -0.13 -2.97", "C -1.28 -1.55 -2.92", "C -0.04 -2.26 -2.88", "C 1.19 -1.55 -2.92", "C -1.28 2.72 -2.85", "C 1.20 2.72 -2.86", "C -2.51 2.00 -2.90", "C 2.42 2.00 -2.90", "C -2.51 0.59 -2.95", "C 2.43 0.59 -2.95", "C -1.27 4.14 -2.82", "C -2.51 -2.26 -2.89", "C 1.19 4.14 -2.83", "C 2.42 -2.26 -2.89", "C -0.04 -3.68 -2.84"]}}, "lone_adatom": {"binding_against_the_free_atom_eV": {"r²SCAN+rVV10": 0.81, "PBEsol": 1.77, "rev-vdW-DF2": 1.15}, "in_r²SCAN+rVV10": {"each_atom's_nearest_in_the_slab_ang": ["C 2.24, C 2.25, C 2.25, C 2.26, C 2.26, C 2.26"], "heights_over_the_clean_slab's_highest_atom_but_H_ang": [1.73], "largest_move_of_a_slab_atom_but_H_ang": 0.02, "bader_charge_e": 0.37, "atoms'_Hirshfeld_moments_muB": [2.6], "moment_of_the_cell_muB": 2.7, "work_function_eV": 4.11}}, "free_atom's_unpaired_electrons": {"r²SCAN+rVV10": 3.0, "PBEsol": 3.0, "rev-vdW-DF2": 3.0}, "bulk_metal_cohesive_energy_eV": {"r²SCAN+rVV10": 4.89, "PBEsol": 5.82, "rev-vdW-DF2": 5.17}, "fcc_Co_over_the_hcp_that_is_the_reference_eV": {"r²SCAN+rVV10": -0.04, "PBEsol": 0.02, "rev-vdW-DF2": 0.02}, "clean_slab_in_r²SCAN+rVV10": {"work_function_eV": 4.27}, "other_runs": "Those of the lone adatom, the clean slab and the other references are in this pair's record of two atoms, and each smaller cluster's in its own.", "run_times": ["relaxations with a learned potential, and not DFT, 5 runs (55 atoms): 1 to 18 s each on one shared H100.", "search for a cluster's structures on the learned potential PET-MAD-S v1.6.0 (55 atoms): 338 s on 8 vCPUs (AMD EPYC).", "search for a cluster's structures on the learned potential PET-OMat-S v1.0.0 (55 atoms): 393 s on 8 vCPUs (AMD EPYC).", "r²SCAN+rVV10 points of a first look at a cluster, in the DFT code, 7 runs (55 atoms): 76 to 187 s each on 8 vCPUs (AMD EPYC).", "r²SCAN+rVV10 points of a first look at a cluster (first steps chosen on PET-MAD-S v1.6.0, corrected to them), in the DFT code, 7 runs (55 atoms): 83 to 164 s each on 8 vCPUs (AMD EPYC).", "r²SCAN+rVV10 points of a first look at a cluster (first steps chosen on PET-OMat-S v1.0.0, corrected to them), in the DFT code, 6 runs (55 atoms): 98 to 191 s each on 8 vCPUs (AMD EPYC).", "r²SCAN+rVV10 points that relax a cluster (first steps chosen on PET-OMat-S v1.0.0, corrected to them), in the DFT code, 4 runs (55 atoms): 177 to 625 s each on 8 vCPUs (AMD EPYC).", "r²SCAN+rVV10 points that relax a cluster, in the DFT code, 3 runs (55 atoms): 122 to 316 s each on 8 vCPUs (AMD EPYC).", "r²SCAN+rVV10 points that relax a cluster (first steps chosen on PET-MAD-S v1.6.0, corrected to them), in the DFT code (55 atoms): 311 s on 8 vCPUs (AMD EPYC).", "r²SCAN+rVV10 points that relax a cluster, with the search for lower states (first steps chosen on PET-OMat-S v1.0.0, corrected to them), in the DFT code, 2 runs (55 atoms): 736 to 761 s each on 16 vCPUs (AMD EPYC).", "r²SCAN+rVV10 points that relax a cluster, with the search for lower states, in the DFT code (55 atoms): 735 s on 16 vCPUs (AMD EPYC).", "PBEsol points that relax a cluster, with the search for lower states (first steps chosen on PET-OMat-S v1.0.0, corrected to them), in the DFT code, 2 runs (55 atoms): 313 to 351 s each on 16 vCPUs (AMD EPYC).", "rev-vdW-DF2 points that relax a cluster, with the search for lower states (first steps chosen on PET-OMat-S v1.0.0, corrected to them), in the DFT code, 2 runs (55 atoms): 361 to 378 s each on 16 vCPUs (AMD EPYC).", "r²SCAN+rVV10 single points of a cluster lifted off its slab, with the search for lower states, in the DFT code, 2 runs (5 atoms): 611 to 686 s each on 8 vCPUs (AMD EPYC)."]}